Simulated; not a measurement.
{"film": "amorphous InGaZnO₄ (cooled at 270 K/ps)", "defect": "two H in an oxygen vacancy", "series": "Pairs of H in oxygen vacancies in amorphous InGaZnO₄ (cooled at 270 K/ps), from site to site", "method": "Plane-wave PAW DFT in our DFT code, at the one k-point (¼, ¼, ¼) and at the film's own fixed lattice. r²SCAN found the structures, with the middle of a smooth cutoff at 330 eV in the searches and then at 540 eV. HSE06, DD-PBE0 and HISS are single points at those structures, at 510 eV. DD-PBE0 has 1/ε∞ = 0.279 of exact exchange, by the film's calculated ε∞, and HISS is a double range-separated hybrid. An even number of electrons was relaxed without spin, and then tested for a lower magnetic state in r²SCAN, but in the hybrids only at saddles with a narrow gap. \"HSE06, relaxed\" is no single point, but has each structure converged again in HSE06. At each charge DFT relaxed starting structures about the site, and for a full shell that stayed there a learned potential proposed more. The lowest form at the site was taken, which needn't be the lowest in the cell. Where hops were searched, it then settled, step by step, into any lower minimum that it reaches with its electrons kept, either over less than 0.2 eV or, if that minimum is no hop away, by a way no higher than its lowest hop. Values are for the settled form unless they say otherwise. At charge 0 only forms with both H on metals were searched, and others may lie lower. At +2, which was searched less widely, the pair is H₂, or one H on metal with a hydroxyl near it. A hop moves an O or H by over 1.5 Å to another site, or changes what an H is bonded to. It keeps any trapped electrons at every minimum and saddle on its way, and in r²SCAN has a barrier back of at least 0.15 eV. Its barrier is r²SCAN's highest saddle over the start, with no zero-point energy or correction for images. Where it has several, those within 0.1 eV of that one were tested too, and some lower ones, as where its prefactor is large. Its rate adds the waiting time over any of them that lengthens the wait by a quarter or more in some method. An untested one may still be the slowest. A rate is along that one way, and counts no time in any minimum but the start. A hop's end may fall further. A single hop may be undone, so these aren't the activation energies of diffusion. Climbing-image nudged elastic bands (NEBs) ran towards the likeliest neighbouring minima. A saddle was sought at each hump, and any that converged was relaxed down both sides, until saddles, or NEBs with no hump, joined the two ends, or a few rounds had run. The lowest hops found are given, with each sort of end in turn. Rates are from harmonic transition-state theory with quantum modes and no thermal expansion, times Skodje and Truhlar's tunnelling factor for a parabolic barrier. A prefactor is one saddle's rate divided by exp(−barrier/kT), so it includes the zero-point energy, which the barrier leaves out. Every method's rate has r²SCAN's prefactor, in which any other mode within 15 cm⁻¹ of zero counts as 15. The modes are the whole cell's, at the lower cutoff. Structures and charges are r²SCAN's. In, Ga and Zn count as bonded to O within 2.65, 2.35 and 2.5 Å, and to H within 2.45, 2.2 and 2.25. A bond to O is broken or made if it passes that by 0.15 Å on both sides. Coordinates are in Å from the O, the vacant site, the H or the middle of two H.", "film's_making": "The film is modelled by 8 cubic, periodic and stoichiometric cells of 168 atoms, with no surface and no hydrogen of their own. A learned potential cooled each from a melt, at 270 K/ps from 1,900 to 700 K, at no pressure. r²SCAN relaxed the cells to zero pressure, though a cube keeps a shear stress of about 1 GPa, and aged them: it put a vacancy (neutral, and +2) or a proton at each O, or a hydride beside each metal atom, relaxed, undid that and relaxed again, and kept any form that was over 0.04 eV lower with no O–O or metal–metal bond. A wider search can still find lower ones. A sputtered or ALD film isn't made so, and its structure may differ.", "known_errors": "At 34 sites r²SCAN's search was repeated with twice the effort and another seed. Of their 50 lowest barriers, 37 stayed within 0.05 eV. The rest moved by a median of 24%, and three several-fold, mostly as the defect began in another form. At the full cutoff and with opposite finite differences, 12 hops' r²SCAN prefactors moved by 0.08 of a decade (root mean square; 20%), but the harmonic approximation itself wasn't tested. Converged again in cells eight times as large, in r²SCAN at the lower cutoff, 61 barriers moved by 0.10 eV (root mean square; 12% of their mean), and most where the defect rearranges the film widely. Nine more had saddles whose filled level lay over r²SCAN's conduction edge or within 0.3 eV of it, and at least four of those ionised. Even with their electrons kept at the defect, the nine fell by 25% on average (17% in HSE06 at those structures), and two by over 75%. At the same structures, 31 r²SCAN barriers differed in VASP by 0.05 eV (root mean square; 6%). Against the RPA at the same structures, 36 barriers of defects with H were on average 12% lower in r²SCAN, and 7 to 8% in HSE06 and DD-PBE0, while HISS's scattered by 12%. For 24 of bare vacancies, the root mean square difference was 5% in HSE06 and DD-PBE0, 10% in r²SCAN and 14% in HISS.", "lab_check": "We found no measured barrier or rate that is known to be this defect's, so these values are unchecked. Models of films' anneals and transistors' drift that were built on like calculations have missed their tests against measurements.", "cell": {"atoms": "In24 Ga24 Zn24 O96", "side_Å": 13.06, "film's_density_g/cm³": 5.75}, "site": "cell 1, site 118 (In2GaZn), an O that was chosen at random, apart from its cell's others", "charges": [{"charge": "0", "start": {"vacant_O_site_in_the_perfect_film": {"its_metals_(and_how_many_O_each_has)": "Ga at 1.83 Å (4 O), Zn at 2.02 Å (4 O), In at 2.14 Å (5 O), In at 2.21 Å (6 O)", "Bader_charge_e": -1.29, "electron's_potential_energy_over_the_mean_at_O_eV": -0.36}, "hydrogen_is": "two H on metals", "hydrogen": [{"nearest_O_Å": 2.602, "its_metals": "Ga at 1.64 Å (3 O), In at 2.22 Å (4 O), In at 2.38 Å (5 O)", "other_H_Å": 5.169, "Bader_charge_e": -0.48}, {"nearest_O_Å": 2.739, "its_metals": "In at 1.79 Å (5 O)", "other_H_Å": 5.169, "Bader_charge_e": -0.42}]}, "search": "121 relaxations at neighbouring places, 35 NEBs and 43 saddles", "hops": [{"hop": "H moves among the metals", "saddles_on_the_way": 1, "H_moves_Å": [0.33, 3.8], "film's_change": {"furthest_move": "O by 1.07 Å", "move_over_0.5_Å": "1 O, 1 Ga and 1 Zn", "bonds_broken": "1 Zn–O", "bonds_made": "1 In–O, 2 Ga–O and 1 Zn–O"}, "saddle": {"its_unstable_mode_moves_most": "H", "hydrogen": [{"nearest_O_Å": 2.643, "its_metals": "Ga at 1.60 Å (3 O), In at 2.37 Å (4 O), In at 2.40 Å (5 O)", "other_H_Å": 3.144, "Bader_charge_e": -0.47}, {"nearest_O_Å": 2.555, "its_metals": "In at 1.78 Å (4 O)", "other_H_Å": 3.144, "Bader_charge_e": -0.36}], "atoms_within_3.5_Å_of_the_moving_H_xyz": "H 0.00 0.00 0.00; In -1.12 0.99 -0.95; O 0.34 2.52 -0.22; O -2.17 -1.16 -0.93; In -0.39 1.98 1.77; O 1.12 -1.85 -1.97; O -2.21 1.82 0.75; O 2.44 -1.42 1.19; H -0.83 -0.10 -3.03; Zn 2.38 -2.22 -0.57; Ga 2.16 2.47 -0.67; Zn 1.64 -0.25 -2.94; O 1.44 1.49 2.68; In -1.02 -2.37 -2.24", "imaginary_wavenumber_cm⁻¹": 187}, "end": {"hydrogen_is": "two H on metals", "hydrogen": [{"nearest_O_Å": 2.607, "its_metals": "Ga at 1.56 Å (3 O), In at 2.25 Å (5 O)", "other_H_Å": 2.262, "Bader_charge_e": -0.46}, {"nearest_O_Å": 2.319, "its_metals": "Zn at 1.77 Å (3 O), In at 1.78 Å (4 O)", "other_H_Å": 2.262, "Bader_charge_e": -0.41}]}, "end_over_the_start_eV": {"r²SCAN": 0.52, "HSE06": 0.58, "DD-PBE0": 0.6, "HISS": 0.73, "HSE06, relaxed": 0.59}, "barrier_eV": {"r²SCAN": 0.7, "HSE06": 0.77, "DD-PBE0": 0.79, "HISS": 0.96, "HSE06, relaxed": 0.77}, "barrier's_range_across_methods": {"eV": 0.25, "percent_of_their_mean": 31}, "zero-point_change_eV": -0.04, "rates": {"100 °C": {"prefactor_THz": 3.3, "log10_of_the_rate_per_second": {"r²SCAN": 3.0, "HSE06": 2.1, "DD-PBE0": 1.8, "HISS": -0.4, "HSE06, relaxed": 2.0}, "range_in_decades": 3.4, "H's_rate_over_D's": 1.2}, "250 °C": {"prefactor_THz": 2.7, "log10_of_the_rate_per_second": {"r²SCAN": 5.7, "HSE06": 5.0, "DD-PBE0": 4.8, "HISS": 3.2, "HSE06, relaxed": 5.0}, "range_in_decades": 2.4, "H's_rate_over_D's": 1.2}, "400 °C": {"prefactor_THz": 2.5, "log10_of_the_rate_per_second": {"r²SCAN": 7.1, "HSE06": 6.6, "DD-PBE0": 6.5, "HISS": 5.3, "HSE06, relaxed": 6.6}, "range_in_decades": 1.9, "H's_rate_over_D's": 1.2}}}, {"hop": "from two H on metals to one H on metal and a hydroxyl", "saddles_on_the_way": 1, "H_moves_Å": [1.63, 0.1], "film's_change": {"furthest_move": "Zn by 1.00 Å", "move_over_0.5_Å": "1 Zn", "bonds_made": "2 Zn–O"}, "saddle": {"its_unstable_mode_moves_most": "H", "hydrogen": [{"nearest_O_Å": 1.416, "next_O_Å": 2.72, "between_those_O_Å": 3.2, "nearest_O's_metals": "Ga at 1.90 Å (4 O), Zn at 2.05 Å (5 O), In at 2.28 Å (6 O)", "its_metals": "Ga at 1.75 Å (3 O)", "other_H_Å": 6.066, "Bader_charge_e": 0.02}, {"nearest_O_Å": 2.717, "its_metals": "In at 1.78 Å (5 O)", "other_H_Å": 6.066, "Bader_charge_e": -0.41}], "atoms_within_3.5_Å_of_the_moving_H_xyz": "H 0.00 0.00 0.00; O 1.16 -0.08 -0.81; Ga -1.68 0.25 -0.43; Zn 2.40 -0.52 0.75; Ga 1.45 1.68 -1.47; O -1.72 -1.05 -1.83; In 0.36 -1.67 -2.24; In -0.87 -2.33 1.42; O -1.61 1.52 -1.85; O -0.05 -2.85 -0.49; O 1.31 -1.92 1.77; In -1.32 0.90 2.52; O 2.29 1.42 1.44; O -1.73 2.48 1.20; O 0.48 3.13 -0.92; O -3.43 0.35 0.13", "imaginary_wavenumber_cm⁻¹": 1210}, "end": {"hydrogen_is": "one H on metal and a hydroxyl", "hydrogen": [{"nearest_O_Å": 0.987, "next_O_Å": 2.8, "between_those_O_Å": 2.89, "nearest_O's_metals": "Ga at 1.95 Å (4 O), Zn at 2.20 Å (5 O), In at 2.39 Å (6 O)", "other_H_Å": 6.372, "Bader_charge_e": 0.53}, {"nearest_O_Å": 2.737, "its_metals": "In at 1.77 Å (4 O)", "other_H_Å": 6.372, "Bader_charge_e": -0.4}], "trapped_electrons": {"of_the_highest_filled_level": "Ga with 3 O has 17% (and gains 0.77 e), In with 4 O has 9% (and gains 0.33 e)", "closest_of_those_metals": "Ga–In at 2.82 Å, against 3.31 in the perfect film"}}, "end_over_the_start_eV": {"r²SCAN": 0.46, "HSE06": 0.45, "DD-PBE0": 0.49, "HISS": 0.73, "HSE06, relaxed": 0.44}, "barrier_eV": {"r²SCAN": 1.1, "HSE06": 1.22, "DD-PBE0": 1.28, "HISS": 1.56, "HSE06, relaxed": 1.22}, "barrier's_range_across_methods": {"eV": 0.46, "percent_of_their_mean": 36}, "zero-point_change_eV": -0.11, "rates": {"100 °C": {"prefactor_THz": 1100.0, "log10_of_the_rate_per_second": {"r²SCAN": 0.2, "HSE06": -1.4, "DD-PBE0": -2.3, "HISS": -6.0, "HSE06, relaxed": -1.5}, "range_in_decades": 6.2, "H's_rate_over_D's": 3.3}, "250 °C": {"prefactor_THz": 340.0, "log10_of_the_rate_per_second": {"r²SCAN": 3.9, "HSE06": 2.8, "DD-PBE0": 2.2, "HISS": -0.5, "HSE06, relaxed": 2.8}, "range_in_decades": 4.4, "H's_rate_over_D's": 2.1}, "400 °C": {"prefactor_THz": 220.0, "log10_of_the_rate_per_second": {"r²SCAN": 6.1, "HSE06": 5.2, "DD-PBE0": 4.7, "HISS": 2.7, "HSE06, relaxed": 5.2}, "range_in_decades": 3.4, "H's_rate_over_D's": 1.8}}}, {"hop": "from two H on metals to one H on metal and a hydroxyl", "saddles_on_the_way": 1, "H_moves_Å": [2.94, 0.23], "film's_change": {"furthest_move": "O by 1.04 Å", "move_over_0.5_Å": "1 O", "bonds_broken": "1 In–O"}, "saddle": {"its_unstable_mode_moves_most": "H", "hydrogen": [{"nearest_O_Å": 1.434, "next_O_Å": 2.66, "between_those_O_Å": 3.0, "nearest_O's_metals": "In at 2.17 Å (4 O), In at 2.23 Å (5 O), In at 2.26 Å (6 O)", "its_metals": "Ga at 1.74 Å (3 O), In at 2.15 Å (4 O)", "other_H_Å": 5.451, "Bader_charge_e": -0.07}, {"nearest_O_Å": 2.753, "its_metals": "In at 1.80 Å (5 O)", "other_H_Å": 5.451, "Bader_charge_e": -0.43}], "atoms_within_3.5_Å_of_the_moving_H_xyz": "H 0.00 0.00 0.00; O -0.66 1.12 0.60; Ga -0.61 -1.04 -1.25; In -0.46 -0.49 2.04; O -2.39 -0.96 -0.68; O -0.61 0.23 -2.67; Zn 2.41 -1.47 0.16; O 1.46 1.81 -1.66; In -2.84 0.89 0.22; O 2.06 -1.35 -1.73; Ga -0.24 1.97 -2.38; O 1.34 -0.14 2.93; O 3.23 0.16 0.73; Ga 2.43 0.37 -2.32; O -1.04 -2.52 2.14", "imaginary_wavenumber_cm⁻¹": 1304}, "end": {"hydrogen_is": "one H on metal and a hydroxyl", "hydrogen": [{"nearest_O_Å": 0.976, "next_O_Å": 1.85, "between_those_O_Å": 2.76, "nearest_O's_metals": "In at 2.13 Å (6 O), In at 2.28 Å (4 O)", "other_H_Å": 6.102, "Bader_charge_e": 0.59}, {"nearest_O_Å": 2.72, "its_metals": "In at 1.76 Å (4 O)", "other_H_Å": 6.102, "Bader_charge_e": -0.39}], "trapped_electrons": {"of_the_highest_filled_level": "Ga with 3 O has 17% (and gains 0.65 e), In with 4 O has 12% (and gains 0.47 e)", "closest_of_those_metals": "Ga–In at 2.73 Å, against 3.31 in the perfect film"}}, "end_over_the_start_eV": {"r²SCAN": -0.32, "HSE06": -0.44, "DD-PBE0": -0.42, "HISS": -0.34, "HSE06, relaxed": -0.44}, "barrier_eV": {"r²SCAN": 1.29, "HSE06": 1.35, "DD-PBE0": 1.39, "HISS": 1.58, "HSE06, relaxed": 1.34}, "barrier's_range_across_methods": {"eV": 0.29, "percent_of_their_mean": 21}, "zero-point_change_eV": -0.07, "rates": {"100 °C": {"prefactor_THz": 570.0, "log10_of_the_rate_per_second": {"r²SCAN": -2.7, "HSE06": -3.4, "DD-PBE0": -4.0, "HISS": -6.6, "HSE06, relaxed": -3.3}, "range_in_decades": 3.9, "H's_rate_over_D's": 4.1}, "250 °C": {"prefactor_THz": 180.0, "log10_of_the_rate_per_second": {"r²SCAN": 1.8, "HSE06": 1.3, "DD-PBE0": 0.8, "HISS": -1.0, "HSE06, relaxed": 1.3}, "range_in_decades": 2.8, "H's_rate_over_D's": 2.2}, "400 °C": {"prefactor_THz": 120.0, "log10_of_the_rate_per_second": {"r²SCAN": 4.4, "HSE06": 4.0, "DD-PBE0": 3.7, "HISS": 2.2, "HSE06, relaxed": 4.0}, "range_in_decades": 2.1, "H's_rate_over_D's": 1.8}}}]}], "note_on_the_runs": "A run of rough relaxations has up to four, with the time of all and the steps of the longest.", "run_times": ["rough r²SCAN relaxations of a search, in our DFT code, 32 runs (169 atoms): 325 to 844 s each on 8 vCPUs (AMD EPYC, Intel Xeon).", "rough r²SCAN bands, with their saddles and descents, in our DFT code, 35 runs (169 atoms): 122 to 1,995 s each on 8 vCPUs (AMD EPYC, Intel Xeon).", "r²SCAN saddle search and single point, in our DFT code, 3 runs (169 atoms): 322 to 360 s each on 8 vCPUs (AMD EPYC).", "single points in HSE06, DD-PBE0, HISS, with the search for lower states, in our DFT code, 6 runs (169 atoms): 38 to 77 s each on one H200.", "HSE06 saddle search and single point, in our DFT code, 3 runs (169 atoms): 27 to 40 s each on one H200.", "r²SCAN relaxation and single point, in our DFT code, 3 runs (169 atoms): 217 to 350 s each on 8 vCPUs (AMD EPYC).", "HSE06 relaxation and single point, in our DFT code, 3 runs (169 atoms): 22 to 25 s each on one H200.", "the whole cell's rough r²SCAN force constants, by finite differences, in our DFT code, 4 runs (169 atoms): 183 to 204 s each on one H200."]}